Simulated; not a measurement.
{"series": "The head-to-tail 90° wall on (011), a twin that exchanges b and c, by the operation (−a,c,b), moving so that each oxygen stays within its own tetrahedron of cations, in crystals of the fluorite family on their own lattices", "what_changes": "the crystal", "about": "These values are gathered from the members' own records, and the series may have further members that aren't given here. A pair of members is compared in the methods that have both. The methods disagree on it if two put it in opposite orders, each by more than any stated margin, and it's otherwise too close to tell if one is within that margin. Signs are counted likewise. A percentage is null where the mean size is within the margin. Agreement between methods doesn't show that they're right.", "quantities": [{"quantity": "the wall's energy, in mJ/m²", "methods_and_checks": ["Plane-wave PAW DFT at 0 K in the DFT code. r²SCAN+rVV10, r²SCAN and PBEsol each have their own structures, and the LDA and HSE06 are single points on the first's, scaled to their own lattices. No directly measured wall energy was found to check these against."], "members": [{"member": "HfO₂", "r²SCAN+rVV10": 638.1, "r²SCAN": 616.2, "PBEsol": 585.4, "LDA": 615.8, "HSE06": 597.8}, {"member": "Hf₀.₅Zr₀.₅O₂ (ordered, in planes that alternate along a)", "r²SCAN+rVV10": 567.5, "r²SCAN": 546.9, "PBEsol": 525.1, "LDA": 549.7, "HSE06": 539.4}, {"member": "Hf₀.₇₅Zr₀.₂₅O₂ (ordered, with one Zr in each 12-atom cell)", "r²SCAN+rVV10": 631.2, "r²SCAN": 609.9, "PBEsol": 580.0, "LDA": 609.1, "HSE06": 590.4}, {"member": "ZrO₂", "r²SCAN+rVV10": 542.0, "r²SCAN": 524.2, "PBEsol": 502.8, "LDA": 521.4, "HSE06": 518.6}, {"member": "Zr₀.₇₅Hf₀.₂₅O₂ (ordered, with one Hf in each 12-atom cell)", "r²SCAN+rVV10": 546.6, "r²SCAN": 528.2, "PBEsol": 507.0, "LDA": 527.0, "HSE06": 523.6}], "agreement": {"margin": 2.0, "all methods": {"on_each_member's_sign": {"agree": 5, "disagree": 0}, "on_each_pair's_order": {"agree": 10, "disagree": 0}}, "r²SCAN against r²SCAN+rVV10": {"on_each_member's_sign": {"agree": 5, "disagree": 0}, "on_each_pair's_order": {"agree": 10, "disagree": 0}, "mean_difference": -20.0, "mean_absolute_difference_as_percent_of_the_mean_size": 3.4, "mean_absolute_difference_in_changes_between_members_as_percent_of_their_mean_size": 4.0}, "PBEsol against r²SCAN+rVV10": {"on_each_member's_sign": {"agree": 5, "disagree": 0}, "on_each_pair's_order": {"agree": 10, "disagree": 0}, "mean_difference": -45.0, "mean_absolute_difference_as_percent_of_the_mean_size": 7.7, "mean_absolute_difference_in_changes_between_members_as_percent_of_their_mean_size": 13.9}, "LDA against r²SCAN+rVV10": {"on_each_member's_sign": {"agree": 5, "disagree": 0}, "on_each_pair's_order": {"agree": 10, "disagree": 0}, "mean_difference": -20.5, "mean_absolute_difference_as_percent_of_the_mean_size": 3.5, "mean_absolute_difference_in_changes_between_members_as_percent_of_their_mean_size": 4.2}, "HSE06 against r²SCAN+rVV10": {"on_each_member's_sign": {"agree": 5, "disagree": 0}, "on_each_pair's_order": {"agree": 10, "disagree": 0}, "mean_difference": -31.1, "mean_absolute_difference_as_percent_of_the_mean_size": 5.3, "mean_absolute_difference_in_changes_between_members_as_percent_of_their_mean_size": 19.0}}}, {"quantity": "the barrier to one step of the whole wall, in mJ/m²", "methods_and_checks": ["Plane-wave PAW DFT at 0 K in the DFT code. r²SCAN+rVV10, r²SCAN and PBEsol each have their own structures, and the LDA and HSE06 are single points on the first's, scaled to their own lattices. These barriers are for a periodic cell, and none has been checked against a measurement. In AlN eight defects' effects on one changed by 100% of their mean size, on average, in a cell of twice the area."], "members": [{"member": "HfO₂", "r²SCAN+rVV10": 140.9, "r²SCAN": 134.7, "PBEsol": 129.6, "LDA": 135.5, "HSE06": 121.4}, {"member": "Hf₀.₅Zr₀.₅O₂ (ordered, in planes that alternate along a)", "r²SCAN+rVV10": 140.9, "r²SCAN": 136.0, "PBEsol": 130.5, "LDA": 134.1, "HSE06": 122.7}, {"member": "Hf₀.₇₅Zr₀.₂₅O₂ (ordered, with one Zr in each 12-atom cell)", "r²SCAN+rVV10": 95.3, "r²SCAN": 92.8, "PBEsol": 90.2, "LDA": 90.1, "HSE06": 88.3}, {"member": "ZrO₂", "r²SCAN+rVV10": 99.7, "r²SCAN": 95.5, "PBEsol": 94.3, "LDA": 92.6, "HSE06": 89.5}, {"member": "Zr₀.₇₅Hf₀.₂₅O₂ (ordered, with one Hf in each 12-atom cell)", "r²SCAN+rVV10": 145.2, "r²SCAN": 137.0, "PBEsol": 134.0, "LDA": 136.7, "HSE06": 124.0}], "agreement": {"margin": 2.0, "all methods": {"on_each_member's_sign": {"agree": 5, "disagree": 0}, "on_each_pair's_order": {"agree": 6, "disagree": 0, "too_close_to_tell": 4}}, "r²SCAN against r²SCAN+rVV10": {"on_each_member's_sign": {"agree": 5, "disagree": 0}, "on_each_pair's_order": {"agree": 8, "disagree": 0, "too_close_to_tell": 2}, "mean_difference": -5.2, "mean_absolute_difference_as_percent_of_the_mean_size": 4.2, "mean_absolute_difference_in_changes_between_members_as_percent_of_their_mean_size": 9.5}, "PBEsol against r²SCAN+rVV10": {"on_each_member's_sign": {"agree": 5, "disagree": 0}, "on_each_pair's_order": {"agree": 9, "disagree": 0, "too_close_to_tell": 1}, "mean_difference": -8.68, "mean_absolute_difference_as_percent_of_the_mean_size": 7.0, "mean_absolute_difference_in_changes_between_members_as_percent_of_their_mean_size": 12.9}, "LDA against r²SCAN+rVV10": {"on_each_member's_sign": {"agree": 5, "disagree": 0}, "on_each_pair's_order": {"agree": 8, "disagree": 0, "too_close_to_tell": 2}, "mean_difference": -6.6, "mean_absolute_difference_as_percent_of_the_mean_size": 5.3, "mean_absolute_difference_in_changes_between_members_as_percent_of_their_mean_size": 5.9}, "HSE06 against r²SCAN+rVV10": {"on_each_member's_sign": {"agree": 5, "disagree": 0}, "on_each_pair's_order": {"agree": 7, "disagree": 0, "too_close_to_tell": 3}, "mean_difference": -15.2, "mean_absolute_difference_as_percent_of_the_mean_size": 12.2, "mean_absolute_difference_in_changes_between_members_as_percent_of_their_mean_size": 26.7}}}]}